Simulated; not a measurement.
{"formula": "CsCr3Te5", "space_group": "C2/m", "property": "band gap", "method": {"name": "HSE06, without phonons or spin–orbit coupling", "program": "dft", "known_error": "In our tests HSE06 and r²SCAN disagreed on which magnets are half-metals, as on Co₂MnSi and Co₂FeSi, and we have no test of one spin's gap against measurement."}, "notes": ["HSE06 exaggerates a metal's splitting of the spins, and can make a half-metal of one that really has no such gap, or no moments.", "The calculation keeps the crystal's symmetry, so it could miss a gap that needs orbitals or charges to order, or atoms to pair.", "The remaining notes are on the crystal's structure and ground state.", "r²SCAN+rVV10 can give a metal moments that are too large, or that the real one lacks, and can choose the wrong order.", "r²SCAN's large moments on Cr made several metals' volumes over 5% too large in our tests."], "caution": "The crystal's structure or ground state is in some doubt; see the notes after the results.", "structure": {"cell": {"a": 21.813, "b": 4.029, "c": 13.905, "beta": 122.34}, "sites": [["Cs", "4i", 0.2466, 0, 0.3416], ["Cr", "2a", 0, 0, 0], ["Cr", "2c", 0, 0, 0.5], ["Cr", "4i", 0.3361, 0, 0.1124], ["Cr", "4i", 0.4888, 0, 0.734], ["Te", "4i", 0.0765, 0, 0.8941], ["Te", "4i", 0.09, 0, 0.4139], ["Te", "4i", 0.2465, 0, 0.884], ["Te", "4i", 0.4203, 0, 0.8505], ["Te", "4i", 0.4223, 0, 0.3496]], "relaxed_in": "r²SCAN+rVV10", "starting_structure": "a guess, made by putting other elements into another crystal's structure, and relaxing or resizing it with learned potentials"}, "values": {"band_gap_eV": 0.0, "gap_of_one_spin_eV": 1.51}, "ground_state": {"method": "r²SCAN+rVV10", "program": "dft", "energy_above_hull_meV_per_atom": 0, "band_gap_eV": 0.0, "band_gap_with_spin_orbit_eV": 0.0, "magnetic_order": "ferromagnetic", "kind_of_order_is_decided_in_this_method": false}, "notes_on_the_results": {"notes": ["The valence and conduction bands overlap, by at least 0.34 eV.", "It is a half-metal in HSE06: the minority spin has a gap of 1.51 eV, with the Fermi level about 0.2 eV above the gap's lower edge.", "In r²SCAN+rVV10 it isn't a half-metal.", "The remaining notes are on the crystal's structure and ground state.", "The magnetic order is undecided, since the lowest states are too close to rank with confidence.", "The gap depends on the order: in r²SCAN+rVV10 and on the same k-points, another state, with a net moment of 3.0 μB per formula unit, has a gap of 0.26 eV."]}, "run_times": {"this_property": ["HSE06 single point with band energies, 2 runs (18 atoms, 48 k-points, bands at 7 k-points, spin-polarised): 85 to 87 s each on 32 vCPUs (AMD EPYC).", "PBEsol+U single point, 6 runs (18 atoms, 12 k-points, spin-polarised): 9 to 23 s each on 4 vCPUs (AMD EPYC), summing to 1.8 min.", "PBEsol+U search for the lowest filling of the orbitals (18 atoms, 12 k-points, spin-polarised, light settings): 4.1 min on 4 vCPUs (AMD EPYC).", "Together these used 1.9 vCPU-hours."]}}